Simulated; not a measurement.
{"material": "Fm-3m ZrB₁₂(110) on Ia-3 Y₂O₃(110)", "family": "metals on semiconductors and insulators", "design": {"substrate": "Y2O3", "film": "ZrB12", "fit": 1}, "method": "One abrupt interface between two stoichiometric slabs in vacuum, at 0 K, with the film strained to the substrate. Indices are on the axes of each space group's standard setting. Each crystal was relaxed beforehand in r²SCAN+rVV10 in VASP. The learned potential PET-MAD ranked its faces and endings, and with D3 chose the arrangement, and but for magnetic metals and some other magnets set the film's thinning and inner displacements and each slab's far face, which DFT holds as they are. r²SCAN+rVV10 in our DFT code (PAW, 480 eV, dipole correction) relaxed up to 6 Å on each side of the interface, and the same atoms of each slab alone, for up to three pairs of endings. The values are those of the pair with the highest work of separation less the cost of its two cuts, which is the potential's less what the bare slabs gain in DFT. Band edges are those of the unstrained bulk crystals in HSE06, plus any spin–orbit shift from r²SCAN in VASP, lined up by the atoms' potentials in each slab's middle, and followed to the interface along any field there.", "check_against_measurements": {"summary": "The barriers were compared with published measurements on 249 pairs, whatever face was measured and with a pair's two barriers related by its measured gap, and were 0.45 eV off for electrons and 0.53 for holes (root mean square), with the largest misses on wide gaps. Their differences between two substrates under one metal beat predicting none, though for electrons only narrowly without the gaps of over 5 eV, but those between two metals on one substrate didn't: they were 0.44 eV off against 0.38, though 70% of those measured at 0.2 eV or more had the right sign. The works were compared with those of 62 pairs, mostly from liquid drops on ceramics or glass and then raised by 28% (the median by which the solid metals' calculated surface energies exceed their liquids' measured surface tensions), and were 0.76 J/m² too high on average, most of all on nitrides, SiC and diamond, and their differences were worse than predicting none (1.04 against 0.54 J/m²). The dipole is unchecked. Where two metals' barriers were calculated to differ by 0.65 eV or more, the measured difference was typically a third of that, so a ranking of metals is the calculation's, and may not hold in real contacts. The 25 electron barriers that were calculated at 0.6 eV or less, with 1.5 eV or more for holes, were 0.5 eV too low on average. About a fifth of the library was added after this comparison: most of its magnets, ordered alloys and semimetals, every crystal of over 24 atoms, and those with Pr, Nd or a noble gas. Eleven electron barriers with those metals, seven of them Cr's, were then 0.77 eV off, or 0.43 without Cr on BN, which was 2.2 eV too low. Three more were stopped unfinished.", "properties": {"electron barrier": {"bar": "missed, with an error in a change of substrate of 0.63 eV, against a bar of 0.40 and 1.31 for predicting no change", "least_change_taken_as_resolved": "0.65 eV"}, "hole barrier": {"bar": "missed, with an error in a change of substrate of 0.80 eV, against a bar of 0.40 and 1.71 for predicting no change", "least_change_taken_as_resolved": "0.8 eV"}}, "failed": {"a barrier's change between two metals on one substrate": "an error of 0.44 eV, against a bar of 0.40 and 0.38 for predicting no change", "work of separation": "an error in a change of 1.04 J/m², against a bar of 0.45 and 0.54 for predicting no change"}}, "known_limit": "Against measurements of liquid metals on crystals with a gap, this method's works of separation did worse than predicting no change. They are those of ideal, clean faces, and can be many times the measured ones, above all on diamond, SiC and nitrides.", "warnings": ["Only those faces of Y₂O₃ that have small cells were tried, so it may have one of lower energy.", "Nothing tests how far the two crystals would react in time, or whether this interface could be grown. Other faces, endings or oxygen contents can give very different values."], "substrate": {"formula": "Y2O3", "space_group": "Ia-3", "lattice_lengths_A": [10.585, 10.585, 10.585], "face": "(110)", "cells_in_the_ending": 1, "outer_planes_before_relaxing": "YO₃, Y₃O₂ at 0.4 Å, O at 0.6 Å, Y₃O₃ at 2.1 Å", "on_the_relaxed_bare_face": "each element's outermost atom lies at a depth of 0.0 Å for O and 0.2 Å for Y", "hse06_gap_eV": 5.68, "r2scan_rvv10_gap_without_spin_orbit_coupling_eV": 4.61, "spin_orbit_coupling_included": true, "bare_ionisation_energy_eV": 6.1, "bare_electron_affinity_eV": 0.42}, "film": {"formula": "ZrB12", "space_group": "Fm-3m", "lattice_lengths_A": [7.388, 7.388, 7.388], "face": "(110)", "cells_in_the_ending": 1, "outer_planes_before_relaxing": "ZrB₂, B₅ at 0.9 Å, B₅ at 1.7 Å, ZrB₂ at 2.6 Å", "on_the_relaxed_bare_face": "each element's outermost atom lies at a depth of 0.0 Å for Zr and 0.0 Å for B", "note": "The lattice lengths are the unstrained crystal's, and the bare levels the strained film's.", "bare_work_function_eV": 4.38}, "fit": "2 cells of ZrB₁₂(110) on 1 of Y₂O₃(110), with [1-12] along [1-1-1], in 79.2 Å² and 204 atoms; the film is strained by +1.3% and +1.3% in the plane and −0.2% along its normal", "values": {"electron_barrier_eV": 1.78, "hole_barrier_eV": 3.9, "work_of_separation_J_per_m2": 2.55, "shortest_distance_across_A": 1.48, "interface_dipole_eV": 2.18}, "standard_errors": {}, "definitions": {"electron_barrier_eV": "The substrate's conduction edge less the Fermi level.", "hole_barrier_eV": "The Fermi level less the substrate's valence edge.", "work_of_separation_J_per_m2": "The energy to part the interface into two relaxed slabs, with the film still strained.", "shortest_distance_across_A": "The shortest distance between an atom of the substrate and one of the film.", "interface_dipole_eV": "How far joining raises the film's levels against the substrate's, from where a common vacuum level puts them."}, "search": ["the learned potential PET-MAD, with D3's dispersion, relaxed 48 placings of 6 pairs of endings, and has a work of separation of 2.87 J/m² for this one", "Y₂O₃ ends, before relaxing and in one cell of its face, in YO₃, Y₃O₂ at 0.4 Å, O at 0.6 Å, Y₃O₃ at 2.1 Å", "ZrB₁₂ ends, before relaxing and in one cell of its face, in ZrB₂, B₅ at 0.9 Å, B₅ at 1.7 Å, ZrB₂ at 2.6 Å"], "other_endings": ["in the same DFT with Y₂O₃ ending in Y₃O₃, YO₃ at 0.4 Å, YO₃ at 1.9 Å, Y₃O₂ at 2.2 Å, which ranks 0.14 J/m² behind: electron barrier 1.83 eV, hole barrier 3.85 eV, dipole +2.30 eV and work of separation 2.41 J/m², with a bare ionisation energy of 5.92 eV for Y₂O₃ and B–O nearest across (its joined cell's furthest atom, of B, moved 0.42 Å)", "in the same DFT with ZrB₁₂ ending in B₅, B₅ at 0.9 Å, ZrB₂ at 1.8 Å, B₅ at 2.6 Å, which ranks 0.44 J/m² behind: electron barrier 1.34 eV, hole barrier 4.34 eV, dipole +3.40 eV and work of separation 2.06 J/m², with a bare work function of 5.16 eV for ZrB₁₂ and B–O nearest across (its joined cell's furthest atom, of B, moved 0.91 Å)"], "bonding": "shortest distance across 1.48 Å (B–O, the film's atom first); contacts within 1.17 times their covalent radii and 0.7 Å of both atoms' shortest: B–O 3.8 per nm² at 1.48–1.54 Å, Zr–O 2.5 per nm² at 2.12–2.14 Å, B–Y 16.4 per nm² at 2.61–3.20 Å", "structure": {"cell_A": [[9.167, 0.0, 0.0], [-3.056, 8.643, 0.0], [0.0, 0.0, 40.96]], "symbols": "Y O O O Y Y O O O Y O Y O O Y Y O O Y O Y O O O Y Y O O O Y O Y O O Y Y O O Y O Y O O O Y Y O O O Y O Y O O Y Y O O Y O Y O O O Y Y O O O Y O Y O O Y Y O O Y O Y O O O Y Y O O O Y O Y O O Y Y O O Y O B B B B B B B B B B Zr B B B B B B B B B B B B Zr B B B B B B B B B B B B Zr B B B B B B B B B B B B Zr B B B B B B B B B B B B Zr B B B B B B B B B B B B Zr B B B B B B B B B B B B Zr B B B B B B B B B B B B Zr B B", "substrate_atoms": 100, "positions_from_the_learned_potential_A": [[1.74, 5.12, 6.62], [5.42, 8.01, 6.58], [5.15, 0.82, 6.57], [3.93, 5.14, 6.66], [4.38, 2.93, 6.82], [-1.75, 7.26, 6.83], [6.49, 3.27, 6.97], [2.05, 3.07, 6.9], [-0.43, 5.52, 6.78], [7.31, 1.18, 6.99], [-0.76, 8.55, 8.2], [4.39, 6.61, 8.2], [2.04, 6.4, 8.33], [-0.49, 2.27, 8.48], [-1.5, 4.28, 8.45], [1.5, 8.62, 8.51], [6.6, 6.33, 8.6], [4.02, 2.17, 8.84], [1.69, 2.01, 8.8], [6.79, 0.09, 8.85], [-1.33, 7.4, 10.21], [6.59, 3.25, 10.26], [4.07, 5.61, 10.24], [-0.47, 5.26, 10.34], [1.73, 5.68, 10.44], [7.82, 1.37, 10.42], [2.05, 3.47, 10.51], [0.84, 7.84, 10.58], [0.85, 0.79, 10.6], [4.4, 3.39, 10.66], [3.92, 8.64, 11.97], [7.44, 4.46, 12.05], [-2.33, 6.71, 12.05], [3.78, 1.84, 12.21], [4.58, 6.48, 12.29], [1.53, 2.16, 12.29], [-0.73, 2.48, 12.37], [2.33, 6.25, 12.53], [1.73, 8.5, 12.54], [5.25, 4.33, 12.61], [7.84, 0.94, 13.92], [2.19, 3.52, 14.0], [-0.86, 5.12, 14.01], [0.99, 0.85, 14.08], [-1.73, 7.28, 14.16], [4.38, 2.96, 14.16], [0.47, 7.7, 14.25], [5.12, 7.38, 14.32], [5.64, 1.08, 14.33], [1.33, 5.54, 14.41], [5.38, 4.23, 15.72], [1.33, 2.3, 15.79], [8.17, 2.12, 15.8], [2.58, 6.62, 15.95], [4.58, 0.0, 16.03], [-1.53, 4.32, 16.03], [3.53, 2.02, 16.12], [-2.06, 6.52, 16.27], [4.78, 6.34, 16.28], [0.73, 4.41, 16.35], [4.78, 3.1, 17.66], [0.47, 7.56, 17.74], [0.99, 1.27, 17.75], [5.64, 0.94, 17.82], [7.84, 1.36, 17.91], [1.73, 5.68, 17.91], [5.12, 7.79, 17.99], [6.97, 3.52, 18.06], [3.92, 5.13, 18.07], [-1.73, 7.7, 18.15], [0.85, 4.32, 19.47], [4.38, 0.13, 19.53], [3.81, 2.39, 19.58], [6.82, 6.17, 19.73], [1.56, 2.16, 19.76], [4.58, 6.48, 19.78], [2.34, 6.81, 19.88], [8.44, 1.92, 20.03], [-1.33, 4.21, 20.02], [-0.86, 8.64, 20.02], [1.73, 5.27, 21.4], [5.18, 7.78, 21.63], [5.28, 0.76, 21.57], [4.06, 5.17, 21.61], [4.41, 2.98, 21.66], [-1.72, 7.32, 21.65], [6.64, 3.4, 21.8], [2.04, 3.11, 21.78], [-0.45, 5.41, 21.85], [7.43, 1.2, 21.78], [2.34, 0.18, 22.79], [4.47, 6.44, 23.39], [2.06, 6.36, 23.39], [-0.63, 2.03, 23.46], [-1.39, 4.31, 23.6], [1.31, 8.61, 23.52], [6.68, 6.29, 23.49], [4.0, 2.21, 23.66], [1.67, 2.07, 23.71], [3.65, 8.4, 24.39], [3.13, 7.61, 34.35], [4.76, 4.91, 34.39], [-0.31, 6.57, 34.33], [6.15, 3.92, 34.39], [-2.82, 8.36, 34.33], [4.11, 6.41, 33.72], [0.08, 5.0, 33.94], [7.78, 3.8, 33.73], [4.74, 8.19, 33.94], [-1.42, 7.67, 33.65], [6.44, 5.81, 32.61], [2.42, 6.6, 33.0], [7.53, 0.87, 32.83], [-1.27, 7.87, 31.93], [-0.18, 5.11, 32.0], [3.95, 6.49, 31.95], [4.94, 7.97, 32.01], [-1.25, 3.69, 31.96], [-0.66, 6.47, 31.1], [4.39, 5.08, 31.12], [-2.8, 7.98, 31.1], [6.44, 3.64, 31.12], [3.37, 7.94, 31.11], [7.96, 1.47, 30.23], [-2.24, 6.49, 30.23], [5.93, 5.1, 30.23], [3.35, 7.9, 29.41], [4.39, 5.08, 29.31], [-0.7, 6.49, 29.34], [6.42, 3.64, 29.32], [-2.75, 7.93, 29.33], [3.9, 6.46, 28.44], [-0.24, 5.07, 28.56], [-1.27, 3.63, 28.48], [4.92, 7.89, 28.55], [-1.18, 7.98, 28.45], [6.49, 5.84, 27.81], [2.28, 6.39, 27.7], [7.43, 0.68, 27.72], [-1.09, 8.08, 26.75], [-0.36, 5.04, 26.81], [3.63, 6.48, 26.59], [4.92, 7.8, 26.81], [-1.19, 3.43, 26.65], [-0.86, 6.43, 25.86], [4.07, 4.98, 25.71], [-2.75, 7.78, 25.9], [6.43, 3.33, 25.76], [3.45, 8.05, 25.82], [7.89, 1.34, 25.37], [6.72, 6.28, 24.98], [5.75, 4.87, 25.43], [0.08, 3.29, 34.35], [1.7, 0.58, 34.39], [5.81, 2.25, 34.33], [0.03, 8.24, 34.39], [3.29, 4.04, 34.33], [1.05, 2.08, 33.72], [6.19, 0.68, 33.94], [1.67, 8.12, 33.73], [1.68, 3.87, 33.94], [4.69, 3.34, 33.65], [3.39, 1.49, 32.61], [-0.64, 2.28, 33.0], [1.42, 5.19, 32.83], [4.84, 3.54, 31.93], [5.93, 0.79, 32.0], [0.9, 2.17, 31.95], [1.88, 3.65, 32.01], [1.8, 8.01, 31.96], [5.45, 2.15, 31.1], [1.34, 0.76, 31.12], [3.31, 3.65, 31.1], [0.33, 7.96, 31.12], [0.31, 3.62, 31.11], [1.84, 5.8, 30.23], [3.87, 2.17, 30.23], [2.88, 0.78, 30.23], [0.27, 3.59, 29.42], [1.32, 0.77, 29.34], [5.4, 2.17, 29.32], [0.35, 7.95, 29.33], [3.34, 3.63, 29.33], [0.83, 2.15, 28.49], [5.89, 0.74, 28.57], [1.81, 7.94, 28.46], [1.83, 3.6, 28.57], [4.9, 3.65, 28.4], [3.4, 1.57, 27.84], [8.39, 2.1, 27.73], [1.27, 5.01, 27.68], [4.97, 3.76, 26.66], [5.82, 0.69, 26.84], [0.61, 2.17, 26.67], [1.81, 3.51, 26.83], [1.91, 7.7, 26.62], [5.36, 2.05, 25.96], [1.09, 0.66, 25.86], [3.23, 3.53, 25.9], [0.34, 7.65, 25.81], [0.35, 3.73, 25.84], [1.69, 5.63, 25.31], [3.82, 2.03, 25.12], [2.78, 0.57, 25.55]], "relaxed_positions_A": [[1.74, 5.12, 6.62], [5.42, 8.01, 6.58], [5.15, 0.82, 6.57], [3.93, 5.14, 6.66], [4.38, 2.93, 6.82], [-1.75, 7.26, 6.83], [6.49, 3.27, 6.97], [2.05, 3.07, 6.9], [-0.43, 5.52, 6.78], [7.31, 1.18, 6.99], [-0.76, 8.55, 8.2], [4.39, 6.61, 8.2], [2.04, 6.4, 8.33], [-0.49, 2.27, 8.48], [-1.5, 4.28, 8.45], [1.5, 8.62, 8.51], [6.6, 6.33, 8.6], [4.02, 2.17, 8.84], [1.69, 2.01, 8.8], [6.79, 0.09, 8.85], [-1.33, 7.4, 10.21], [6.59, 3.25, 10.26], [4.07, 5.61, 10.24], [-0.47, 5.26, 10.34], [1.73, 5.68, 10.44], [7.82, 1.37, 10.42], [2.05, 3.47, 10.51], [0.84, 7.84, 10.58], [0.85, 0.79, 10.6], [4.4, 3.39, 10.66], [3.92, 8.64, 11.97], [7.44, 4.46, 12.05], [-2.33, 6.71, 12.05], [3.78, 1.84, 12.21], [4.58, 6.48, 12.29], [1.53, 2.16, 12.29], [-0.73, 2.48, 12.37], [2.33, 6.25, 12.53], [1.73, 8.5, 12.54], [5.25, 4.33, 12.61], [7.84, 0.94, 13.92], [2.19, 3.52, 14.0], [-0.86, 5.12, 14.01], [0.99, 0.85, 14.08], [-1.73, 7.28, 14.16], [4.38, 2.96, 14.16], [0.47, 7.7, 14.25], [5.12, 7.38, 14.32], [5.64, 1.08, 14.33], [1.33, 5.54, 14.41], [5.38, 4.23, 15.72], [1.33, 2.3, 15.79], [8.17, 2.12, 15.8], [2.58, 6.62, 15.95], [4.58, 0.0, 16.03], [-1.53, 4.32, 16.03], [3.53, 2.02, 16.12], [-2.06, 6.52, 16.27], [4.78, 6.34, 16.28], [0.73, 4.41, 16.35], [4.78, 3.1, 17.66], [0.47, 7.56, 17.74], [0.99, 1.27, 17.75], [5.64, 0.94, 17.82], [7.84, 1.36, 17.91], [1.73, 5.68, 17.91], [5.12, 7.79, 17.99], [6.97, 3.52, 18.06], [3.92, 5.13, 18.07], [-1.73, 7.7, 18.15], [0.85, 4.32, 19.45], [4.37, 0.13, 19.54], [3.81, 2.39, 19.56], [6.82, 6.17, 19.72], [1.55, 2.15, 19.77], [4.58, 6.48, 19.8], [2.33, 6.8, 19.86], [8.44, 1.91, 20.01], [-1.32, 4.21, 20.03], [-0.87, 8.64, 20.0], [1.73, 5.27, 21.41], [5.18, 7.79, 21.62], [5.29, 0.75, 21.53], [4.06, 5.18, 21.59], [4.42, 2.98, 21.66], [-1.72, 7.31, 21.66], [6.65, 3.39, 21.77], [2.03, 3.11, 21.76], [-0.44, 5.4, 21.83], [7.42, 1.2, 21.79], [2.36, 0.18, 22.76], [4.46, 6.46, 23.39], [2.08, 6.36, 23.39], [-0.63, 2.04, 23.46], [-1.4, 4.31, 23.59], [1.32, 8.61, 23.51], [6.66, 6.26, 23.47], [4.01, 2.2, 23.62], [1.68, 2.05, 23.69], [3.64, 8.42, 24.39], [3.14, 7.62, 34.38], [4.76, 4.91, 34.42], [-0.3, 6.58, 34.36], [6.15, 3.92, 34.42], [-2.82, 8.37, 34.36], [4.11, 6.41, 33.75], [0.08, 5.0, 33.97], [7.78, 3.8, 33.76], [4.74, 8.19, 33.97], [-1.42, 7.67, 33.68], [6.44, 5.81, 32.64], [2.42, 6.61, 33.03], [7.53, 0.87, 32.85], [-1.27, 7.87, 31.96], [-0.18, 5.12, 32.03], [3.95, 6.5, 31.98], [4.94, 7.98, 32.04], [-1.25, 3.7, 31.99], [-0.66, 6.47, 31.13], [4.39, 5.09, 31.15], [-2.8, 7.98, 31.13], [6.44, 3.65, 31.15], [3.37, 7.95, 31.14], [7.96, 1.48, 30.26], [-2.24, 6.5, 30.26], [5.94, 5.11, 30.26], [3.36, 7.92, 29.45], [4.39, 5.09, 29.34], [-0.71, 6.5, 29.35], [6.43, 3.64, 29.35], [-2.75, 7.92, 29.34], [3.88, 6.46, 28.49], [-0.26, 5.07, 28.58], [-1.26, 3.6, 28.54], [4.93, 7.88, 28.56], [-1.18, 7.98, 28.44], [6.48, 5.81, 27.85], [2.27, 6.39, 27.71], [7.41, 0.68, 27.76], [-1.1, 8.06, 26.74], [-0.33, 5.03, 26.8], [3.62, 6.52, 26.61], [4.92, 7.83, 26.81], [-1.17, 3.45, 26.68], [-0.82, 6.41, 25.87], [4.1, 5.0, 25.73], [-2.77, 7.82, 25.9], [6.42, 3.36, 25.76], [3.44, 8.08, 25.81], [7.91, 1.36, 25.39], [6.75, 6.33, 25.01], [5.77, 4.9, 25.45], [0.08, 3.3, 34.38], [1.7, 0.59, 34.42], [5.81, 2.26, 34.36], [0.04, 8.24, 34.42], [3.29, 4.05, 34.36], [1.05, 2.09, 33.75], [6.19, 0.68, 33.97], [1.67, 8.13, 33.76], [1.68, 3.87, 33.97], [4.69, 3.35, 33.68], [3.39, 1.49, 32.64], [-0.64, 2.28, 33.03], [1.42, 5.2, 32.85], [4.84, 3.55, 31.96], [5.93, 0.8, 32.03], [0.9, 2.18, 31.98], [1.88, 3.66, 32.04], [1.81, 8.02, 31.99], [5.45, 2.15, 31.13], [1.34, 0.77, 31.15], [3.32, 3.66, 31.13], [0.33, 7.97, 31.15], [0.31, 3.63, 31.14], [1.85, 5.8, 30.26], [3.87, 2.17, 30.26], [2.88, 0.78, 30.26], [0.29, 3.61, 29.47], [1.33, 0.76, 29.36], [5.38, 2.18, 29.33], [0.34, 7.96, 29.35], [3.36, 3.62, 29.34], [0.8, 2.15, 28.55], [5.86, 0.74, 28.58], [1.81, 7.93, 28.5], [1.84, 3.58, 28.59], [4.91, 3.67, 28.41], [3.34, 1.51, 27.88], [8.38, 2.08, 27.73], [1.27, 5.01, 27.73], [4.99, 3.81, 26.68], [5.82, 0.72, 26.84], [0.65, 2.18, 26.71], [1.83, 3.53, 26.82], [1.93, 7.72, 26.64], [5.34, 2.08, 25.98], [1.12, 0.66, 25.86], [3.26, 3.53, 25.9], [0.33, 7.67, 25.81], [0.36, 3.69, 25.83], [1.68, 5.61, 25.33], [3.83, 2.06, 25.09], [2.79, 0.57, 25.52]], "largest_force_eV_per_A": 0.042}, "run_times": ["structure search with the learned potential PET-MAD and D3 (204 atoms): 562 s on 16 vCPUs (Intel Xeon).", "r²SCAN+rVV10 potentials and edges of a bulk crystal in our DFT code (40 atoms): 9 s on 16 vCPUs (AMD EPYC).", "HSE06 band edges of a bulk crystal in our DFT code (40 atoms): 12 s on 60 vCPUs (AMD EPYC).", "r²SCAN+rVV10 relaxation of a slab in our DFT code, 7 runs (100 to 204 atoms): 67 to 905 s each on 16 vCPUs (Intel Xeon).", "r²SCAN+rVV10 single point of a slab in our DFT code, 7 runs (100 to 204 atoms): 59 to 555 s each on 16 vCPUs (AMD EPYC, Intel Xeon)."]}